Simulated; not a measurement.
{"formula": "Cr2ZrO8", "space_group": "Pmn2_1", "property": "orbital make-up of the electronic states", "method": {"name": "r²SCAN, with Löwdin's projections of the states", "program": "our DFT code", "known_error": "In our tests on 61 crystals, our DFT code and VASP agreed within 0.05 eV on a centre and 1 point on a share nine times in ten, but another choice of orbitals often changes a share by 10 to 60% of itself, and typically moves a centre by 0.1 eV, or by 0.3 for an early metal's d and 0.7 for a metal's p."}, "notes": ["Our DFT code projects the states on free atoms' orbitals, made orthogonal by Löwdin's method, and our own script averages over energy, so counts and shares are approximate.", "A shell's centre is the mean energy of the middle 80% of its filled states, over all its element's atoms, and its marks are the means around their 10% and 90% points. Its count includes its share of the bonds, so a formally empty shell has one too.", "What a shell has below the lowest energy that is counted, as in the 2s bands of N, O and F, is left out, so its count can be short.", "Energies are from the valence-band top, and states are counted down to −12 eV. A shell may have gaps between its marks, so its centre is a mean and needn't be a level. Weight in a distant band can pull a mark far out, and the centre too.", "The shares of the highest filled and the lowest empty state are means over any states that are degenerate with them. Those within 0.3 eV can differ, since a flatter band nearby can outweigh that state.", "The rest of the states lies in shells that aren't named, such as most elements' outer s, or in no orbital, as between the atoms. Most metals' empty p shells aren't projected on, so their neighbours' counts and shares take in part of that weight.", "The remaining notes are on the crystal's structure and ground state.", "In a chromate or an alkali metal's vanadate, the gap in r²SCAN can be too wide, as four were by 15 to 23% in our tests."], "structure": {"cell": {"a": 5.68, "b": 7.622, "c": 8.814}, "sites": [["Cr", "2a", 0, 0.0369, 0], ["Cr", "2a", 0, 0.5852, 0.3233], ["Zr", "2a", 0, 0.2459, 0.6178], ["O", "2a", 0, 0.1021, 0.8203], ["O", "2a", 0, 0.1996, 0.1077], ["O", "2a", 0, 0.4018, 0.4266], ["O", "2a", 0, 0.7477, 0.4317], ["O", "4b", 0.2377, 0.9144, 0.0341], ["O", "4b", 0.2401, 0.5943, 0.2154]], "relaxed_in": "r²SCAN", "starting_structure": "a guess, made by putting other elements into another crystal's structure, and relaxing or resizing it with learned potentials"}, "values": {"filled_shells": {"Cr 3d": {"electrons_per_atom": 3.8, "centre_eV": -3.59, "lower_mark_eV": -4.6, "upper_mark_eV": -2.6}, "Zr 4d": {"electrons_per_atom": 1.6, "centre_eV": -3.09, "lower_mark_eV": -4.7, "upper_mark_eV": -1.0}, "O 2p": {"electrons_per_atom": 4.6, "centre_eV": -2.04, "lower_mark_eV": -4.1, "upper_mark_eV": -0.3}}, "shares_within_0.3_eV_of_the_valence_band_top_percent": {"O 2p": 99, "the rest": 1}, "shares_within_0.3_eV_of_the_conduction_band_bottom_percent": {"Cr 3d": 51, "O 2p": 30, "Zr 4d": 15, "the rest": 4}, "shares_of_the_highest_filled_state_percent": {"O 2p": 99}, "shares_of_the_lowest_empty_state_percent": {"Cr 3d": 51, "O 2p": 26, "Zr 4d": 20, "the rest": 3}}, "ground_state": {"method": "r²SCAN", "program": "our DFT code", "energy_above_hull_meV_per_atom": 0, "magnetic_order": "none"}, "run_times": {"this_property": ["Our DFT code, r²SCAN single point with density of states (22 atoms, 60 k-points, 560-point k-mesh for the density of states): 73 s on 16 vCPUs (AMD EPYC)."]}}